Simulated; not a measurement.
{"material": "amorphous Si₇₅Sc₂₅ oxynitride with 40% N", "family": "silicate, aluminate and oxynitride glasses", "design": {"Al": 0, "Mg": 0, "Sr": 0, "La": 0, "Y": 0, "Sc": 25, "Ta": 0, "Ti": 0, "nitrogen": 40}, "nominal_atomic_percent": {"Si": 29.27, "Sc": 9.76, "O": 36.59, "N": 24.39}, "method": "One small cell of this glass, which a learned potential quenched from the melt. r²SCAN in the DFT code relaxed the atoms without spin, in a cell whose volume the potential had set, and HSE06 was run on the result. A gap lies between a cell's highest filled and lowest empty levels at Γ, so tail and defect states count. The formation energy is from the elements' crystals and O₂ and N₂ molecules, with no correction. The quench is many orders of magnitude faster than any real melt's, and the glass has no hydrogen or pores, so a deposited film may be denser or lighter. This composition may crystallise, unmix or lose nitrogen when it is really melted.", "check_against_measurements": "None of these values has been checked against measurements.", "atoms_in_the_cell": {"N": 20, "O": 30, "Sc": 8, "Si": 24}, "shows_crystalline_order": false, "formation_energy_ev_per_atom": -2.29, "r2scan_gap_ev": 3.531, "hse06_gap_ev": 4.724, "relaxation": {"converged": true, "steps": 5, "energy_change_ev": -0.112, "largest_force_left_ev_per_angstrom": 0.046}, "structure_from_the_learned_potential": {"cubic_cell_side_angstrom": 10.052, "positions_angstrom": {"N": [[5.244, 1.058, 5.282], [6.634, 9.165, 3.518], [3.962, 8.888, 4.098], [2.828, 0.33, 1.934], [8.659, 5.276, 0.309], [9.516, 6.093, 3.099], [5.457, 8.443, 6.394], [8.288, 8.927, 7.243], [2.334, 5.67, 7.646], [7.157, 4.635, 2.723], [0.029, 3.992, 8.019], [3.504, 2.961, 1.196], [3.297, 2.215, 3.858], [10.013, 6.835, 8.03], [7.702, 1.758, 3.923], [5.705, 3.778, 4.546], [3.146, 3.493, 5.883], [0.305, 0.761, 6.599], [2.943, 9.398, 6.543], [8.336, 6.621, 5.738]], "O": [[0.635, 2.643, 4.621], [0.507, 8.27, 5.826], [1.732, 7.916, 2.856], [5.632, 6.641, 3.958], [3.854, 0.95, 9.634], [7.49, 9.838, 1.021], [9.934, 1.258, 1.793], [1.377, 1.534, 9.78], [9.277, 8.863, 2.876], [0.183, 7.51, 0.813], [5.871, 2.525, 9.853], [7.628, 7.254, 1.636], [6.887, 7.074, 8.298], [5.373, 1.322, 2.532], [4.894, 8.035, 1.726], [0.566, 5.259, 5.659], [4.765, 5.442, 6.909], [7.496, 4.273, 8.079], [4.399, 5.141, 2.348], [8.471, 4.104, 4.949], [8.792, 2.621, 9.935], [3.937, 7.336, 8.987], [2.063, 4.384, 3.204], [6.125, 9.558, 8.785], [1.494, 10.036, 4.301], [9.314, 0.248, 9.272], [2.295, 5.477, 0.782], [8.071, 1.602, 7.508], [3.802, 3.445, 8.499], [2.307, 8.966, 9.862]], "Sc": [[8.613, 7.203, 9.585], [9.735, 0.994, 3.651], [6.777, 5.588, 6.864], [4.577, 8.813, 10.024], [1.898, 6.918, 9.586], [9.509, 2.772, 6.421], [7.146, 1.132, 9.56], [3.719, 7.318, 7.074]], "Si": [[9.075, 0.329, 7.597], [4.288, 2.588, 9.758], [6.277, 0.788, 3.833], [2.116, 3.296, 4.436], [2.991, 4.51, 1.833], [2.545, 9.276, 3.246], [9.899, 1.46, 0.22], [8.745, 4.119, 9.122], [0.21, 7.545, 2.439], [5.258, 8.115, 3.298], [4.464, 2.623, 5.049], [2.429, 0.431, 0.265], [6.619, 8.556, 7.581], [7.32, 3.406, 3.957], [3.79, 1.721, 2.359], [3.478, 4.462, 7.273], [8.26, 5.655, 1.901], [7.718, 8.83, 2.233], [9.301, 7.655, 6.668], [9.266, 5.621, 4.767], [0.695, 5.402, 7.355], [1.389, 9.657, 5.965], [4.404, 9.588, 5.668], [5.613, 5.121, 3.372]]}}, "structure_relaxed_by_dft": {"cubic_cell_side_angstrom": 10.052, "positions_angstrom": {"N": [[5.261, 1.058, 5.284], [6.637, 9.16, 3.511], [3.976, 8.903, 4.09], [2.831, 0.311, 1.925], [8.658, 5.3, 0.308], [9.522, 6.09, 3.107], [5.44, 8.445, 6.428], [8.298, 8.951, 7.257], [2.315, 5.658, 7.645], [7.153, 4.646, 2.711], [10.051, 3.983, 8.014], [3.503, 2.94, 1.189], [3.291, 2.203, 3.849], [9.988, 6.812, 8.039], [7.716, 1.757, 3.907], [5.692, 3.764, 4.508], [3.166, 3.509, 5.854], [0.31, 0.772, 6.586], [2.946, 9.387, 6.54], [8.329, 6.602, 5.767]], "O": [[0.635, 2.642, 4.61], [0.519, 8.266, 5.866], [1.74, 7.909, 2.869], [5.623, 6.635, 3.93], [3.845, 0.932, 9.619], [7.535, 9.831, 1.029], [9.951, 1.276, 1.797], [1.383, 1.556, 9.796], [9.285, 8.854, 2.897], [0.2, 7.513, 0.829], [5.864, 2.508, 9.833], [7.632, 7.254, 1.644], [6.888, 7.113, 8.322], [5.367, 1.301, 2.536], [4.905, 8.043, 1.708], [0.551, 5.222, 5.664], [4.756, 5.435, 6.898], [7.48, 4.291, 8.112], [4.387, 5.128, 2.33], [8.454, 4.111, 4.937], [8.792, 2.638, 9.967], [3.927, 7.324, 8.988], [2.044, 4.373, 3.183], [6.128, 9.588, 8.797], [1.494, 10.036, 4.295], [9.33, 0.269, 9.272], [2.286, 5.425, 0.752], [8.083, 1.625, 7.528], [3.789, 3.438, 8.486], [2.298, 8.962, 9.833]], "Sc": [[8.636, 7.228, 9.599], [9.757, 1.023, 3.663], [6.76, 5.625, 6.936], [4.562, 8.815, 10.007], [1.926, 6.892, 9.597], [9.497, 2.791, 6.429], [7.149, 1.135, 9.558], [3.723, 7.323, 7.068]], "Si": [[9.094, 0.355, 7.596], [4.276, 2.568, 9.744], [6.284, 0.781, 3.832], [2.121, 3.298, 4.421], [2.985, 4.484, 1.826], [2.551, 9.276, 3.243], [9.903, 1.471, 0.222], [8.741, 4.122, 9.137], [0.223, 7.541, 2.45], [5.256, 8.113, 3.281], [4.462, 2.611, 5.027], [2.419, 0.422, 0.254], [6.626, 8.588, 7.591], [7.314, 3.408, 3.94], [3.788, 1.697, 2.353], [3.472, 4.466, 7.263], [8.267, 5.67, 1.91], [7.735, 8.826, 2.242], [9.284, 7.658, 6.679], [9.249, 5.614, 4.776], [0.681, 5.392, 7.36], [1.397, 9.668, 5.963], [4.406, 9.595, 5.677], [5.602, 5.113, 3.347]]}}, "run_times": ["a learned potential's quench at 7 K/ps in LAMMPS, 4 melts to a run, 4 runs (397 to 400 atoms): 4,417 to 4,477 s each on 4 vCPUs (AMD EPYC).", "a learned potential's quench of 6 small cells in LAMMPS (82 atoms): 309 s on 4 vCPUs (AMD EPYC).", "r²SCAN relaxation, 6 runs (82 atoms): 15 to 54 s each on 16 vCPUs (AMD EPYC, Intel Xeon).", "r²SCAN single point, 6 runs (82 atoms): 6 to 17 s each on 16 vCPUs (AMD EPYC, Intel Xeon).", "HSE06 single point, 6 runs (82 atoms): 13 to 32 s each on 16 vCPUs (AMD EPYC, Intel Xeon)."]}